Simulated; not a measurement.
{"formula": "Ba7Nb(BO3)6", "space_group": "R-3", "property": "a calculation that gave no result", "of": {"calculation": "the dielectric response"}, "method": {"name": "the dielectric response, for the crystal as relaxed in r²SCAN", "program": "dft"}, "notes": ["Perturbation theory here doesn't take r²SCAN with spin. So this calculation moves atoms for the vibrations and the Born charges, and takes the electronic permittivity from HSE06, or failing that from PBEsol. It also repeats the whole in PBEsol, for comparison.", "The remaining notes are on the crystal's structure and ground state.", "r²SCAN can choose the wrong magnetic order, or give one to a crystal that really has none."], "caution": "The crystal's structure or ground state is in some doubt; see the notes after the results.", "structure": {"cell": {"a": 13.136, "c": 9.599}, "sites": [["Ba", "3a", 0, 0, 0], ["Ba", "18f", 0.0384, 0.4677, 0.3057], ["Nb", "3b", 0, 0, 0.5], ["B", "18f", 0.0582, 0.1936, 0.2513], ["O", "18f", -0.0043, 0.7468, 0.7949], ["O", "18f", 0.0377, 0.1502, 0.3899], ["O", "18f", 0.0417, 0.8656, 0.1717]], "relaxed_in": "r²SCAN", "starting_structure": "a guess, made by putting other elements into another crystal's structure, and relaxing or resizing it with learned potentials"}, "ground_state": {"method": "r²SCAN", "program": "dft", "energy_above_hull_meV_per_atom": 9, "magnetic_order": "ferromagnetic", "kind_of_order_is_decided_in_this_method": false}, "notes_on_the_results": {"notes": ["This run in r²SCAN, on its own k-mesh, didn't regain the gap that the ground state's run has.", "The remaining notes are on the crystal's structure and ground state.", "The magnetic order is undecided, since the lowest states are too close to rank with confidence. The spins lie 8.2 Å or more apart and hardly couple, so they would be paramagnetic at all but the lowest temperatures.", "Without a U, the gap in r²SCAN of a compound with moments on an open d shell can be several times too narrow."]}, "run_times": {"this_calculation": ["r²SCAN finite-difference Γ-point phonons with their ground state, stopped by an error (32 atoms, 4×4×4 k-mesh, spin-polarised): 32 s on 16 vCPUs (AMD EPYC)."]}}